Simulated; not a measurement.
{"series": "Core-level shifts of the host's atoms around a guest on a site of O next to Y on a site of Hf in Hf₀.₅Zr₀.₅O₂ in hafnia's polar orthorhombic form, with Hf and Zr in alternate (001) planes", "what_changes": "the guest and the charge, and with them at times the shape or the kind of site", "about": "These values are gathered from the members' own records, and the series may have further members that aren't given here. A pair of members is compared in the methods that have both. The methods disagree on it if two put it in opposite orders, each by more than any stated margin, and it's otherwise too close to tell if one is within that margin. Signs are counted likewise. A percentage is null where the mean size is within the margin. Agreement between methods doesn't show that they're right.", "quantities": [{"quantity": "the Zr 3d shift of the defect's own Zr, or else of the one whose bonds it changes most, or if our count of bonds finds none, of the one within 5.5 Å that has the largest initial-state shift, against its own site in the perfect crystal (or, if it's on none, the mean of the sites), in eV", "methods_and_checks": ["Each is a ΔSCF shift in VASP, with a whole core hole, on r²SCAN's structure in a cell of 144 sites, and is positive for a higher binding energy. A small v is a vacancy. This method missed its lab check: r²SCAN's shifts of hosts' atoms were a mean 56% off those measured for the same bonds at surfaces, at interfaces and in films, mostly too large at charged defects and too small at neutral ones, and its shifts of guests were 89% off. That of Si–H in silicon had the wrong sign, and no metal's line was checked."], "members": [{"member": "C_O–Y_Hf(+1)", "note": "The Zr is on or near a site of its own, 2.1 Å from the nearest part of the defect, and has 6 O at 2.03 to 2.28 Å and 1 C at 2.12 Å. The empty site of O is of kind 4 of 4, which has 2 Zr at 2.04 to 2.16 Å and 1 Hf at 2.13 Å in the perfect crystal.", "r²SCAN": -0.99, "HSE06": -1.07, "PBEsol": -0.9}, {"member": "F_O–Y_Hf(-2)", "note": "The Zr is on or near a site of its own, 2.2 Å from the nearest part of the defect, and has 6 O at 2.09 to 2.53 Å and 1 F at 2.18 Å. The site of O that holds F is of kind 4 of 4, which has 2 Zr at 2.04 to 2.16 Å and 1 Hf at 2.13 Å in the perfect crystal.", "r²SCAN": -1.94, "HSE06": -2.28, "PBEsol": -1.62}, {"member": "N_O–Y_Hf(+2)", "note": "The Zr is on or near a site of its own, 2.2 Å from the nearest part of the defect, and has 6 O at 2.09 to 2.24 Å and 1 N at 2.28 Å. The empty site of O is of kind 4 of 4, which has 2 Zr at 2.04 to 2.16 Å and 1 Hf at 2.13 Å in the perfect crystal.", "r²SCAN": 0.18, "HSE06": 0.2, "PBEsol": 0.16}, {"member": "N_O–Y_Hf(0)", "note": "The Zr is on or near a site of its own, 2.2 Å from the nearest part of the defect, and has 6 O at 2.06 to 2.25 Å and 1 N at 2.15 Å. The site of O that holds N is of kind 4 of 4, which has 2 Zr at 2.04 to 2.16 Å and 1 Hf at 2.13 Å in the perfect crystal.", "r²SCAN": -0.34, "HSE06": -0.36, "PBEsol": -0.31}], "agreement": {"margin": 0.1, "all methods": {"on_each_member's_sign": {"agree": 4, "disagree": 0}, "on_each_pair's_order": {"agree": 6, "disagree": 0}}, "HSE06 against r²SCAN": {"on_each_member's_sign": {"agree": 4, "disagree": 0}, "on_each_pair's_order": {"agree": 6, "disagree": 0}, "mean_difference": -0.105, "mean_absolute_difference_as_percent_of_the_mean_size": 13.3, "mean_absolute_difference_in_changes_between_members_as_percent_of_their_mean_size": 16.3}, "PBEsol against r²SCAN": {"on_each_member's_sign": {"agree": 4, "disagree": 0}, "on_each_pair's_order": {"agree": 6, "disagree": 0}, "mean_difference": 0.105, "mean_absolute_difference_as_percent_of_the_mean_size": 13.3, "mean_absolute_difference_in_changes_between_members_as_percent_of_their_mean_size": 15.4}}}, {"quantity": "the Hf 4f shift of the defect's own Hf, or else of the one whose bonds it changes most, or if our count of bonds finds none, of the one within 5.5 Å that has the largest initial-state shift, against its own site in the perfect crystal (or, if it's on none, the mean of the sites), in eV", "methods_and_checks": ["Each is a ΔSCF shift in VASP, with a whole core hole, on r²SCAN's structure in a cell of 144 sites, and is positive for a higher binding energy. A small v is a vacancy. This method missed its lab check: r²SCAN's shifts of hosts' atoms were a mean 56% off those measured for the same bonds at surfaces, at interfaces and in films, mostly too large at charged defects and too small at neutral ones, and its shifts of guests were 89% off. That of Si–H in silicon had the wrong sign, and no metal's line was checked. In our tests on a few gas molecules, this PAW file for Hf, with its frozen core, made Hf 4f shifts from the HfO₂ molecule's line about 0.3 eV (19%) larger than all-electron ΔSCF's in PySCF."], "members": [{"member": "C_O–Y_Hf(-1)", "note": "The Hf is on or near a site of its own, 2.1 Å from the nearest part of the defect, and has 6 O at 2.04 to 2.22 Å and 1 C at 2.12 Å. The site of O that holds C is of kind 1 of 4, which has 2 Hf at 2.12 to 2.24 Å and 2 Zr at 2.15 to 2.26 Å in the perfect crystal.", "r²SCAN": -1.0, "HSE06": -1.03, "PBEsol": -0.92}, {"member": "F_O–Y_Hf(0)", "note": "The Hf is on or near a site of its own, 2.2 Å from the nearest part of the defect, and has 6 O at 2.03 to 2.22 Å and 1 F at 2.22 Å. The site of O that holds F is of kind 3 of 4, which has 2 Hf at 2.04 to 2.13 Å and 1 Zr at 2.17 Å in the perfect crystal.", "r²SCAN": 0.2, "HSE06": 0.22, "PBEsol": 0.19}], "agreement": {"margin": 0.1, "all methods": {"on_each_member's_sign": {"agree": 2, "disagree": 0}, "on_each_pair's_order": {"agree": 1, "disagree": 0}}, "HSE06 against r²SCAN": {"on_each_member's_sign": {"agree": 2, "disagree": 0}, "on_each_pair's_order": {"agree": 1, "disagree": 0}, "mean_difference": -0.005, "mean_absolute_difference_as_percent_of_the_mean_size": 4.2, "mean_absolute_difference_in_changes_between_members_as_percent_of_their_mean_size": 4.2}, "PBEsol against r²SCAN": {"on_each_member's_sign": {"agree": 2, "disagree": 0}, "on_each_pair's_order": {"agree": 1, "disagree": 0}, "mean_difference": 0.035, "mean_absolute_difference_as_percent_of_the_mean_size": 7.5, "mean_absolute_difference_in_changes_between_members_as_percent_of_their_mean_size": 7.5}}}]}